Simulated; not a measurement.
{"formula": "AcAl2", "space_group": "P6/mmm", "property": "orbital make-up of the electronic states", "method": {"name": "r²SCAN, with Löwdin's projections of the states", "program": "our DFT code", "known_error": "In our tests on 61 crystals, our DFT code and VASP agreed within 0.05 eV on a centre and 1 point on a share nine times in ten, but another choice of orbitals often changes a share by 10 to 60% of itself, and typically moves a centre by 0.1 eV, or by 0.3 for an early metal's d and 0.7 for a metal's p."}, "notes": ["Our DFT code projects the states on free atoms' orbitals, made orthogonal by Löwdin's method, and our own script averages over energy, so counts and shares are approximate.", "A shell's centre is the mean energy of the middle 80% of its filled states, over all its element's atoms, and its marks are the means around their 10% and 90% points. Its count includes its share of the bonds, so a formally empty shell has one too.", "Energies are from the Fermi level, and states are counted down to −12 eV, or −17 for Ac 6d and Al 3p. A shell may have gaps between its marks, so its centre is a mean and needn't be a level. Weight in a distant band can pull a mark far out, and the centre too.", "Densities of states are of both spins, and are converged to about 5%, except beside narrow peaks and in dips. Those at the Fermi level are averaged over about 0.1 eV, so beside a steep edge they take in its tail.", "The rest of the states lies in shells that aren't named, such as most elements' outer s, or in no orbital, as between the atoms. Most metals' empty p shells aren't projected on, so their neighbours' counts and shares take in part of that weight.", "The d shell of Ac is wide enough to take in part of the neighbours' states, so its weight in the filled states and at the Fermi level can be too high.", "The f shell of Ac is empty in the free atom, so its count is mixed in from other states, and its weight in the filled states and at the Fermi level depends much on the projection.", "The values leave out spin–orbit coupling."], "structure": {"cell": {"a": 4.525, "c": 4.754}, "sites": [["Ac", "1a", 0, 0, 0], ["Al", "2d", "1/3", "2/3", 0.5]], "relaxed_in": "r²SCAN", "starting_structure": "a guess, made by putting other elements into another crystal's structure, and relaxing or resizing it with learned potentials"}, "values": {"filled_shells": {"Ac 6d": {"electrons_per_atom": 2.1, "centre_eV": -1.75, "lower_mark_eV": -5.8, "upper_mark_eV": -0.2}, "Ac 5f": {"electrons_per_atom": 0.3, "centre_eV": -2.4, "lower_mark_eV": -5.6, "upper_mark_eV": -0.4}, "Al 3p": {"electrons_per_atom": 2.3, "centre_eV": -2.05, "lower_mark_eV": -6.8, "upper_mark_eV": -0.4}}, "states_at_the_fermi_level_per_eV_per_atom": 0.53, "mean_states_per_eV_per_atom_in_ranges_from_the_fermi_level": {"−1.5 to 0 eV": 0.8, "−0.3 to 0 eV": 0.68, "0 to 0.3 eV": 0.49, "0 to 1.5 eV": 0.34}, "shares_at_the_fermi_level_percent": {"Ac 6d": 60, "Al 3p": 31, "Ac 5f": 4, "the rest": 4}, "states_at_the_fermi_level_per_eV_per_atom_of_its_element": {"Ac 6d": 0.96, "Ac 5f": 0.071, "Al 3p": 0.25}}, "ground_state": {"method": "r²SCAN", "program": "our DFT code", "energy_above_hull_meV_per_atom": 0, "magnetic_order": "none"}, "notes_on_the_results": {"notes": ["Within 1.5 eV of the Fermi level the density of states, per eV and atom and averaged over about 0.1 eV, is highest (1.39) at −0.75 eV. It stays above half of that from −0.97 to −0.18 eV. Within 1.5 eV of the Fermi level it is lowest (0.14) at +0.90 eV."]}, "run_times": {"this_property": ["Our DFT code, r²SCAN single point with density of states (3 atoms, 648 k-points, 4,046-point k-mesh for the density of states): 8 s on 4 vCPUs (AMD EPYC)."]}}